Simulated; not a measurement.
{"material": "I-42d AgInTe₂(001) on P2₁2₁2₁ KAs(001)", "family": "junctions of semiconductors and insulators", "design": {"substrate": "KAs", "film": "AgInTe2", "fit": 1}, "method": "One abrupt interface between two stoichiometric slabs in vacuum, at 0 K, with the film strained to the substrate. Indices are on the axes of each space group's standard setting. Each crystal was relaxed beforehand in r²SCAN+rVV10 in VASP. The learned potential PET-MAD ranked its faces and endings, and with D3 chose the arrangement, and but for magnetic metals and some other magnets set the film's thinning and inner displacements and each slab's far face, which DFT holds as they are. r²SCAN+rVV10 in our DFT code (PAW, 480 eV, dipole correction) relaxed up to 6 Å on each side of the interface, and the same atoms of each slab alone, for up to three pairs of endings. The values are those of the pair with the highest work of separation less the cost of its two cuts, which is the potential's less what the bare slabs gain in DFT. Band edges are those of the unstrained bulk crystals in HSE06, plus any spin–orbit shift from r²SCAN in VASP, lined up by the atoms' potentials in each slab's middle, and followed to the interface along any field there.", "check_against_measurements": {"summary": "The valence offsets were compared with published measurements on 103 pairs, whatever face was measured, and the conduction offsets on 40, many of them derived from measured gaps. They were 0.91 and 0.93 eV off (root mean square). Half of the valence offsets were within 0.38 eV, but 19 missed by over 1 eV, and the worst by 3.9 eV. Sorted afterwards, those with a face that is said to be made neutral by a partly filled plane, or with a warning of a field, did no better than predicting no change, and those with a gap of over 6 eV were about 1.2 eV off. The work and the dipole are unchecked. About a fifth of the library was added after this comparison: most of its magnets, ordered alloys and semimetals, every crystal of over 24 atoms, and those with Pr, Nd or a noble gas.", "properties": {"valence offset": {"bar": "missed, with a mean error in a change of 0.92 eV, against a bar of 0.35 and 1.76 for predicting no change", "least_change_taken_as_resolved": "0.95 eV"}, "conduction offset": {"bar": "missed, with a mean error in a change of 0.70 eV, against a bar of 0.35 and 1.42 for predicting no change", "least_change_taken_as_resolved": "0.95 eV"}}}, "known_limit": "Our DFT code often warns that a k-mesh, which is shifted off Γ, lacks the crystal's symmetry. For 107 bulk crystals with that warning, the HSE06 gaps were within 0.1 eV of VASP's. Its effect on the slabs is untested.", "warnings": ["Nothing tests how far the two crystals would react in time, or whether this interface could be grown. Other faces, endings or oxygen contents can give very different values."], "caution": "Some of these results are doubtful; see the notes after them.", "substrate": {"formula": "KAs", "space_group": "P2_12_12_1", "lattice_lengths_A": [6.401, 6.633, 11.551], "face": "(001)", "cells_in_the_ending": 1, "outer_planes_before_relaxing": "K, As at 1.2 Å, K at 1.5 Å, As at 2.1 Å", "on_the_relaxed_bare_face": "each element's outermost atom lies at a depth of 0.0 Å for K and 1.0 Å for As", "hse06_gap_eV": 1.35, "r2scan_rvv10_gap_without_spin_orbit_coupling_eV": 1.0, "spin_orbit_coupling_included": true, "bare_ionisation_energy_eV": 2.16, "bare_electron_affinity_eV": 0.81}, "film": {"formula": "AgInTe2", "space_group": "I-42d", "lattice_lengths_A": [6.496, 6.496, 12.691], "face": "(001)", "cells_in_the_ending": 1, "outer_planes_before_relaxing": "Te, AgIn at 1.6 Å (the cut goes through a plane of Te₂, and leaves it partly filled, with Te)", "on_the_relaxed_bare_face": "each element's outermost atom lies at a depth of 0.0 Å for Te, 1.8 Å for Ag and 2.1 Å for In", "note": "The lattice lengths are the unstrained crystal's, and the bare levels the strained film's.", "hse06_gap_eV": 0.8, "r2scan_rvv10_gap_without_spin_orbit_coupling_eV": 0.55, "spin_orbit_coupling_included": true, "bare_ionisation_energy_eV": 5.76, "bare_electron_affinity_eV": 4.96}, "fit": "1 cell of AgInTe₂(001) on 1 of KAs(001), with [100] along [100], in 42.5 Å² and 60 atoms; the film is strained by +2.1% and −1.5% in the plane and −0.3% along its normal", "values": {"valence_offset_eV": -0.53, "conduction_offset_eV": -1.08, "work_of_separation_J_per_m2": 0.67, "shortest_distance_across_A": 2.96, "interface_dipole_eV": 3.07, "alignment": "staggered (type II), with the lower conduction edge in AgInTe₂ and the higher valence edge in KAs"}, "standard_errors": {"valence_offset_eV": 0.2, "conduction_offset_eV": 0.2, "interface_dipole_eV": 0.2}, "definitions": {"valence_offset_eV": "The film's valence edge less the substrate's.", "conduction_offset_eV": "The film's conduction edge less the substrate's.", "work_of_separation_J_per_m2": "The energy to part the interface into two relaxed slabs, with the film still strained.", "shortest_distance_across_A": "The shortest distance between an atom of the substrate and one of the film.", "interface_dipole_eV": "How far joining raises the film's levels against the substrate's, from where a common vacuum level puts them.", "standard_errors": "Rough allowances for tied endings, a field in a slab, charge in r²SCAN's bands or a semimetal's gap on the k-mesh. They aren't statistical, and leave out the method's own error."}, "search": ["the learned potential PET-MAD, with D3's dispersion, relaxed 32 placings, and has a work of separation of 0.72 J/m² for this one", "KAs ends, before relaxing and in one cell of its face, in K, As at 1.2 Å, K at 1.5 Å, As at 2.1 Å", "AgInTe₂ ends, before relaxing and in one cell of its face, in Te, AgIn at 1.6 Å (the cut goes through a plane of Te₂, and leaves it partly filled, with Te)"], "other_endings": [], "bonding": "shortest distance across 2.96 Å (In–As, the film's atom first); contacts within 1.17 times their covalent radii and 0.7 Å of both atoms' shortest: In–As 2.4 per nm² at 2.96 Å, Te–K 16.5 per nm² at 3.31–3.98 Å, In–K 7.1 per nm² at 3.41–3.62 Å, Ag–K 4.7 per nm² at 3.51–3.80 Å", "structure": {"cell_A": [[6.401, 0.0, 0.0], [0.0, 6.633, 0.0], [0.0, 0.0, 60.48]], "symbols": "K As K As As K As K K As K As As K As K K As K As As K As K K As K As As K As K Te Ag In Te Te Ag In Te Te Ag In Te Te Ag In Te Te Ag In Te Te Ag In Te Te Ag In Te", "substrate_atoms": 32, "positions_from_the_learned_potential_A": [[4.2, 2.47, 7.88], [1.05, 2.15, 8.96], [5.98, 5.92, 9.36], [2.66, 0.42, 9.81], [5.84, 2.9, 10.68], [2.61, 4.04, 11.19], [4.29, 1.17, 11.56], [1.11, 0.99, 12.72], [5.31, 4.33, 13.56], [2.11, 4.49, 14.73], [3.82, 0.72, 15.08], [0.59, 6.21, 15.66], [3.79, 3.74, 16.42], [0.62, 2.6, 17.0], [5.31, 5.46, 17.35], [2.11, 5.62, 18.52], [4.29, 2.3, 19.34], [1.09, 2.14, 20.5], [5.78, 5.91, 20.86], [2.61, 0.42, 21.44], [5.81, 2.9, 22.19], [2.58, 4.04, 22.78], [4.29, 1.17, 23.13], [1.09, 1.01, 24.29], [5.29, 4.18, 25.16], [1.99, 4.73, 26.11], [3.74, 0.62, 27.01], [0.39, 6.23, 27.24], [3.41, 3.71, 27.74], [0.47, 1.94, 29.46], [5.52, 4.74, 28.69], [2.03, 5.0, 30.35], [3.2, 4.92, 52.6], [5.0, 5.42, 50.7], [2.56, 3.53, 50.43], [3.89, 1.34, 49.3], [0.53, 4.77, 48.94], [2.32, 6.52, 47.54], [5.33, 2.95, 47.5], [3.72, 4.66, 45.95], [0.57, 1.33, 45.94], [2.14, 3.0, 44.35], [5.35, 6.31, 44.37], [0.54, 4.65, 42.78], [3.76, 1.35, 42.78], [5.34, 3.0, 41.21], [2.15, 6.32, 41.19], [0.51, 1.34, 39.62], [3.77, 4.65, 39.62], [5.34, 6.31, 38.02], [2.15, 3.0, 38.05], [3.74, 1.33, 36.46], [0.56, 4.67, 36.46], [1.98, 6.5, 34.88], [5.36, 2.99, 34.88], [3.71, 4.79, 33.46], [0.29, 1.2, 33.15], [2.62, 2.47, 32.59], [5.19, 6.0, 31.32], [3.63, 1.42, 30.29]], "relaxed_positions_A": [[4.2, 2.47, 7.88], [1.05, 2.15, 8.96], [5.98, 5.92, 9.36], [2.66, 0.42, 9.81], [5.84, 2.9, 10.68], [2.61, 4.04, 11.19], [4.29, 1.17, 11.56], [1.11, 0.99, 12.72], [5.31, 4.33, 13.56], [2.11, 4.49, 14.73], [3.82, 0.72, 15.08], [0.59, 6.21, 15.66], [3.79, 3.74, 16.42], [0.62, 2.6, 17.0], [5.31, 5.46, 17.35], [2.11, 5.62, 18.52], [4.29, 2.3, 19.34], [1.09, 2.14, 20.5], [5.78, 5.91, 20.86], [2.61, 0.42, 21.44], [5.81, 2.9, 22.19], [2.58, 4.04, 22.78], [4.29, 1.17, 23.13], [1.09, 1.01, 24.29], [5.26, 4.27, 25.09], [1.99, 4.78, 26.12], [3.76, 0.72, 26.98], [0.41, 6.27, 27.24], [3.41, 3.82, 27.81], [0.5, 1.93, 29.5], [5.6, 4.68, 28.62], [2.0, 5.03, 30.4], [3.23, 4.85, 52.61], [5.02, 5.34, 50.72], [2.59, 3.45, 50.45], [3.92, 1.26, 49.32], [0.56, 4.69, 48.96], [2.35, 6.44, 47.56], [5.36, 2.88, 47.51], [3.74, 4.58, 45.96], [0.6, 1.26, 45.96], [2.17, 2.92, 44.36], [5.37, 6.24, 44.39], [0.57, 4.57, 42.8], [3.79, 1.27, 42.8], [5.37, 2.93, 41.23], [2.18, 6.24, 41.21], [0.54, 1.27, 39.64], [3.8, 4.57, 39.63], [5.37, 6.24, 38.04], [2.17, 2.92, 38.07], [3.77, 1.25, 36.47], [0.59, 4.59, 36.48], [2.0, 6.47, 34.89], [5.37, 2.93, 34.88], [3.71, 4.72, 33.48], [0.29, 1.11, 33.18], [2.6, 2.39, 32.64], [5.18, 5.92, 31.28], [3.66, 1.41, 30.33]], "largest_force_eV_per_A": 0.023}, "notes_on_the_results": {"warnings": ["AgInTe₂'s bare levels, and so the dipole, are those of its partly filled plane, and may be far from a real surface's. So may the line-up, where the crystals hardly bond.", "In r²SCAN's narrower gaps the two crystals' bands overlap, so charge that passes between them may make the offsets too small."]}, "run_times": ["structure search with the learned potential PET-MAD and D3 (60 atoms): 196 s on 16 vCPUs (AMD EPYC).", "r²SCAN+rVV10 potentials and edges of a bulk crystal in our DFT code, 2 runs (8 to 16 atoms): 6 to 16 s each on 16 vCPUs (AMD EPYC, Intel Xeon).", "HSE06 band edges of a bulk crystal in our DFT code, 2 runs (8 to 16 atoms): 13 to 16 s each on 16 vCPUs (AMD EPYC).", "r²SCAN+rVV10 relaxation of a slab in our DFT code, 3 runs (28 to 60 atoms): 45 to 336 s each on 16 vCPUs (AMD EPYC).", "r²SCAN+rVV10 single point of a slab in our DFT code, 3 runs (28 to 60 atoms): 22 to 134 s each on 16 vCPUs (AMD EPYC)."]}